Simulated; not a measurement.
{"formula": "Ba3Rh2RuO9", "space_group": "R3m", "property": "Bader charges", "method": {"name": "r²SCAN, with Bader's analysis of the density", "program": "our DFT code", "known_error": "In our tests on over 100 crystals, our DFT code's and VASP's mean charges of an element differed by 0.01 e in the median, and by about 0.3 e at most, in perchlorates, where our DFT code's match a calculation with all the electrons."}, "notes": ["Sites are numbered by element in the order of the structure's list, and are given only where an element's atoms differ by 0.05 e or more.", "A Bader charge is not an oxidation state: in a salt it's usually smaller, and in an alloy it also counts how the atoms share the space.", "Our own script averages the atoms' charges, and gives any maximum of the density on a bond between two like atoms of a non-metal or metalloid to those atoms.", "The remaining notes are on the crystal's structure and ground state.", "r²SCAN can choose the wrong magnetic order, or give one to a crystal that really has none."], "caution": "The crystal's structure or ground state is in some doubt; see the notes after the results.", "structure": {"cell": {"a": 5.762, "c": 21.682}, "sites": [["Ba", "3a", 0, 0, 0], ["Ba", "3a", 0, 0, 0.2146], ["Ba", "3a", 0, 0, 0.4362], ["Rh", "3a", 0, 0, 0.7189], ["Rh", "3a", 0, 0, 0.835], ["Ru", "3a", 0, 0, 0.6018], ["O", "9b", 0.1567, 0.8433, 0.7776], ["O", "9b", 0.1636, 0.8364, 0.5535], ["O", "9b", 0.1779, 0.8221, 0.3258]], "relaxed_in": "r²SCAN", "starting_structure": "a guess, made by putting other elements into another crystal's structure, and relaxing or resizing it with learned potentials"}, "values": {"mean_charges_e": {"Ba": 1.64, "Rh": 1.44, "Ru": 1.98, "O": -1.08}, "charges_of_unlike_sites_e": {"Rh1": 1.39, "Rh2": 1.49, "O1": -1.06, "O2": -1.12, "O3": -1.07}, "mean_basin_volumes_Å3": {"Ba": 22.3, "Rh": 10.7, "Ru": 9.7, "O": 12.2}}, "ground_state": {"method": "r²SCAN", "program": "our DFT code", "energy_above_hull_meV_per_atom": 0, "magnetic_order": "ferromagnetic", "kind_of_order_is_decided_in_this_method": false}, "notes_on_the_results": {"notes": ["The remaining notes are on the crystal's structure and ground state.", "The magnetic order is undecided, since the lowest states are too close to rank with confidence.", "The Ru ions lie on a symmetry axis and, by a rough count from the net moment, may have their d level partly filled, and no run started from a Jahn–Teller distortion that alternates from ion to ion. So r²SCAN could have missed a gap that needs such a distortion, or an order of the orbitals or charges.", "Without a U, the gap in r²SCAN of a compound with moments on an open d shell can be several times too narrow.", "The ground state leaves out spin–orbit coupling, which is strong on Ru, and can change or remove the moments, and with them the order and any gap."]}, "run_times": {"this_property": ["Our DFT code, r²SCAN single point with Bader charges (15 atoms, 500 k-points, spin-polarised): 39 s on 16 vCPUs (AMD EPYC)."]}}